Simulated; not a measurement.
{"series": "Local modes of P_O(+1) across hosts", "what_changes": "the host", "about": "These values are gathered from the members' own records, and the series may have further members that aren't given here. A pair of members is compared in the methods that have both. The methods disagree on it if two put it in opposite orders, each by more than any stated margin, and it's otherwise too close to tell if one is within that margin. Signs are counted likewise. A percentage is null where the mean size is within the margin. Agreement between methods doesn't show that they're right.", "quantities": [{"quantity": "the harmonic wavenumber of the highest local vibrational mode of the defect's light atoms and their neighbours, in cm⁻¹", "methods_and_checks": ["Plane-wave PAW DFT in VASP, by finite displacements, in cells of 64 to 224 sites. Each method relaxes the defect itself, on one fixed lattice. A mode counts as local only outside the host's phonon bands, so a defect with none may still vibrate faster than one whose mode lies in a gap between them. Another method's value is for the mode that is highest in r²SCAN, though it may not be that method's own highest. It's r²SCAN's value times their ratio, which may be from a smaller cell or fewer k-points. A small v is a vacancy. For modes of heavier atoms, r²SCAN passed a check against 45 measured lines in semiconductors, with none in an oxide. It found no mode for one. Its harmonic values of the rest were 2.0% off on average and 9% at worst, and its changes between defects in one host were 8% off, with the right sign in 269 of the 270 that were over 3%. HSE06 was about 2% off, and PBEsol and RPBE 3 to 4% too low."], "members": [{"member": "bixbyite In₂O₃", "note": "In r²SCAN it lies 19% above the host's phonon bands. The light atom with the largest share is P (27%), which is nearest to O at 1.70 Å and In at 2.34 Å.", "r²SCAN": 745.0, "HSE06": 782.0, "PBEsol": 731.0, "RPBE": 719.0}, {"member": "crystalline InGaZnO₄, with Ga and Zn ordered in rows", "note": "In r²SCAN it lies 4% above the host's phonon bands, but so near them that the longest longitudinal optical waves, which the cell lacks, may reach it. The light atom with the largest share is P (17%), which is nearest to O at 1.70 Å and Zn at 2.14 Å. Its form may be metastable in r²SCAN.", "r²SCAN": 729.0, "HSE06": 758.0, "PBEsol": 706.0, "RPBE": 708.0}, {"member": "monoclinic HfO₂", "note": "In r²SCAN no such mode was found."}, {"member": "α-Al₂O₃", "note": "In r²SCAN no such mode was found."}, {"member": "α-quartz SiO₂", "note": "In r²SCAN no such mode was found. Its spin is undecided."}, {"member": "β-Ga₂O₃", "note": "In r²SCAN no such mode was found."}], "agreement": {"margin": 10.0, "all methods": {"on_each_member's_sign": {"agree": 2, "disagree": 0}, "on_each_pair's_order": {"agree": 1, "disagree": 0}}, "HSE06 against r²SCAN": {"on_each_member's_sign": {"agree": 2, "disagree": 0}, "on_each_pair's_order": {"agree": 1, "disagree": 0}, "mean_difference": 33.0, "mean_absolute_difference_as_percent_of_the_mean_size": 4.5, "mean_absolute_difference_in_changes_between_members_as_percent_of_their_mean_size": 50.0}, "PBEsol against r²SCAN": {"on_each_member's_sign": {"agree": 2, "disagree": 0}, "on_each_pair's_order": {"agree": 1, "disagree": 0}, "mean_difference": -18.5, "mean_absolute_difference_as_percent_of_the_mean_size": 2.5, "mean_absolute_difference_in_changes_between_members_as_percent_of_their_mean_size": 56.2}, "RPBE against r²SCAN": {"on_each_member's_sign": {"agree": 2, "disagree": 0}, "on_each_pair's_order": {"agree": 1, "disagree": 0}, "mean_difference": -23.5, "mean_absolute_difference_as_percent_of_the_mean_size": 3.2, "mean_absolute_difference_in_changes_between_members_as_percent_of_their_mean_size": 31.2}}}]}